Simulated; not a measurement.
{"material": "amorphous Si₄₄Al₃₀Y₂₆ oxynitride with 23% N", "family": "silicate, aluminate and oxynitride glasses", "design": {"Al": 30, "Mg": 0, "Sr": 0, "La": 0, "Y": 26, "Sc": 0, "Ta": 0, "Ti": 0, "nitrogen": 23}, "nominal_atomic_percent": {"Si": 17.3, "Al": 11.8, "Y": 10.23, "O": 46.72, "N": 13.95}, "method": "One small cell of this glass, which a learned potential quenched from the melt. r²SCAN in the DFT code relaxed the atoms without spin, in a cell whose volume the potential had set, and HSE06 was run on the result. A gap lies between a cell's highest filled and lowest empty levels at Γ, so tail and defect states count. The formation energy is from the elements' crystals and O₂ and N₂ molecules, with no correction. The quench is many orders of magnitude faster than any real melt's, and the glass has no hydrogen or pores, so a deposited film may be denser or lighter. This composition may crystallise, unmix or lose nitrogen when it is really melted.", "check_against_measurements": "None of these values has been checked against measurements.", "atoms_in_the_cell": {"Al": 10, "N": 11, "O": 38, "Si": 13, "Y": 9}, "shows_crystalline_order": false, "formation_energy_ev_per_atom": -2.783, "r2scan_gap_ev": 3.777, "hse06_gap_ev": 4.668, "relaxation": {"converged": true, "steps": 9, "energy_change_ev": -0.116, "largest_force_left_ev_per_angstrom": 0.065}, "structure_from_the_learned_potential": {"cubic_cell_side_angstrom": 10.086, "positions_angstrom": {"Al": [[9.843, 4.363, 7.444], [6.908, 2.504, 3.921], [7.77, 3.601, 0.974], [3.107, 2.716, 9.309], [6.225, 0.174, 4.647], [0.619, 6.963, 7.485], [2.051, 7.451, 0.136], [4.844, 3.227, 1.873], [3.075, 5.666, 2.238], [1.901, 5.226, 8.736]], "N": [[3.323, 2.526, 2.879], [9.054, 1.081, 8.313], [9.635, 0.279, 5.682], [9.195, 9.842, 0.525], [3.685, 7.267, 2.834], [5.388, 1.79, 4.683], [5.466, 8.678, 4.929], [9.289, 8.366, 7.902], [3.247, 9.848, 2.669], [7.677, 0.817, 3.654], [2.845, 0.864, 5.34]], "O": [[5.617, 8.668, 1.547], [1.605, 5.136, 3.021], [0.714, 7.864, 5.904], [3.744, 1.937, 7.863], [6.629, 1.93, 7.394], [6.657, 3.171, 2.307], [7.335, 2.186, 10.054], [8.391, 7.567, 2.003], [9.975, 5.742, 8.824], [7.585, 5.322, 0.774], [2.028, 7.14, 8.52], [4.448, 3.634, 0.088], [6.799, 6.257, 4.657], [1.213, 5.254, 6.919], [1.515, 3.47, 9.113], [6.107, 4.55, 8.277], [8.563, 3.659, 8.472], [2.333, 5.73, 0.532], [2.492, 1.522, 0.469], [7.018, 9.378, 9.204], [3.595, 4.848, 8.218], [8.596, 5.418, 6.524], [6.285, 7.253, 7.176], [0.717, 7.738, 1.227], [3.655, 9.39, 7.349], [3.368, 3.476, 5.315], [9.95, 9.449, 3.125], [5.293, 6.41, 9.82], [1.426, 0.827, 7.665], [4.69, 4.922, 2.287], [7.145, 3.757, 5.118], [0.067, 2.857, 6.47], [4.941, 1.407, 1.279], [0.105, 1.997, 3.636], [3.408, 8.531, 0.287], [8.08, 8.28, 5.446], [9.474, 3.471, 1.294], [9.114, 5.042, 3.89]], "Si": [[6.579, 7.638, 5.614], [3.709, 2.066, 4.491], [3.382, 1.182, 1.846], [9.388, 0.66, 3.99], [7.999, 5.142, 5.03], [7.76, 2.233, 8.446], [4.859, 4.964, 9.225], [0.026, 1.297, 6.944], [8.657, 9.55, 8.973], [9.445, 8.744, 6.201], [2.957, 0.727, 7.017], [3.974, 8.582, 1.858], [9.552, 8.687, 1.728]], "Y": [[1.222, 3.659, 4.521], [0.296, 1.901, 0.185], [5.037, 8.421, 8.687], [9.876, 5.614, 1.849], [7.721, 6.036, 8.636], [6.889, 0.351, 1.28], [5.218, 3.337, 6.61], [6.212, 6.585, 2.172], [3.149, 8.725, 4.684]]}}, "structure_relaxed_by_dft": {"cubic_cell_side_angstrom": 10.086, "positions_angstrom": {"Al": [[9.833, 4.351, 7.478], [6.913, 2.507, 3.918], [7.769, 3.609, 0.972], [3.109, 2.669, 9.297], [6.224, 0.177, 4.648], [0.585, 6.954, 7.481], [2.038, 7.44, 0.115], [4.841, 3.212, 1.865], [3.087, 5.651, 2.231], [1.945, 5.219, 8.697]], "N": [[3.305, 2.527, 2.862], [9.054, 1.077, 8.319], [9.655, 0.265, 5.695], [9.213, 9.848, 0.526], [3.76, 7.242, 2.785], [5.382, 1.791, 4.659], [5.463, 8.688, 4.936], [9.288, 8.363, 7.905], [3.211, 9.825, 2.635], [7.692, 0.817, 3.667], [2.859, 0.84, 5.317]], "O": [[5.601, 8.694, 1.504], [1.614, 5.174, 3.044], [0.69, 7.836, 5.897], [3.765, 1.908, 7.846], [6.64, 1.909, 7.392], [6.653, 3.135, 2.288], [7.351, 2.172, 10.059], [8.403, 7.613, 2.054], [9.959, 5.745, 8.811], [7.574, 5.334, 0.801], [2.013, 7.114, 8.498], [4.424, 3.641, 0.071], [6.783, 6.256, 4.685], [1.19, 5.234, 6.882], [1.543, 3.474, 9.091], [6.124, 4.507, 8.297], [8.571, 3.647, 8.52], [2.349, 5.73, 0.519], [2.479, 1.501, 0.459], [7.026, 9.391, 9.218], [3.632, 4.862, 8.15], [8.576, 5.417, 6.549], [6.289, 7.262, 7.19], [0.718, 7.733, 1.233], [3.642, 9.355, 7.322], [3.376, 3.467, 5.318], [10.0, 9.521, 3.105], [5.287, 6.404, 9.801], [1.448, 0.815, 7.671], [4.705, 4.899, 2.295], [7.15, 3.759, 5.118], [0.065, 2.848, 6.509], [4.92, 1.394, 1.269], [0.091, 2.066, 3.723], [3.393, 8.53, 0.255], [8.079, 8.28, 5.442], [9.477, 3.497, 1.277], [9.13, 5.069, 3.936]], "Si": [[6.575, 7.654, 5.625], [3.697, 2.067, 4.475], [3.36, 1.177, 1.845], [9.407, 0.694, 4.015], [7.99, 5.15, 5.053], [7.758, 2.228, 8.45], [4.857, 4.959, 9.198], [0.042, 1.284, 6.958], [8.672, 9.55, 8.981], [9.438, 8.734, 6.203], [2.967, 0.704, 6.996], [3.962, 8.577, 1.823], [9.576, 8.711, 1.744]], "Y": [[1.212, 3.751, 4.609], [0.282, 1.92, 0.169], [5.029, 8.437, 8.692], [9.867, 5.635, 1.89], [7.704, 6.024, 8.653], [6.891, 0.349, 1.274], [5.219, 3.329, 6.599], [6.149, 6.606, 2.223], [3.122, 8.732, 4.647]]}}, "run_times": ["a learned potential's quench at 7 K/ps in LAMMPS, 4 melts to a run, 4 runs (397 to 402 atoms): 3,436 to 3,475 s each on 4 vCPUs (AMD EPYC).", "a learned potential's quench of 6 small cells in LAMMPS (79 atoms): 518 s on 4 vCPUs (AMD EPYC).", "r²SCAN relaxation, 6 runs (79 to 81 atoms): 28 to 93 s each on 16 vCPUs (AMD EPYC, Intel Xeon).", "r²SCAN single point, 6 runs (79 to 81 atoms): 10 to 12 s each on 16 vCPUs (AMD EPYC, Intel Xeon).", "HSE06 single point, 6 runs (79 to 81 atoms): 19 to 25 s each on 16 vCPUs (AMD EPYC, Intel Xeon)."]}